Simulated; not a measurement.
{"material": "Pmc2₁ AlInN₂(100) [wurtzite (11-20)] on I-42d MgGeAs₂(100)", "family": "junctions of semiconductors and insulators", "design": {"substrate": "MgGeAs2", "film": "AlInN2", "fit": 1}, "method": "One abrupt interface between two stoichiometric slabs in vacuum, at 0 K, with the film strained to the substrate. Indices are on the axes of each space group's standard setting. Each crystal was relaxed beforehand in r²SCAN+rVV10 in VASP. The learned potential PET-MAD ranked its faces and endings, and with D3 chose the arrangement, and but for magnetic metals and some other magnets set the film's thinning and inner displacements and each slab's far face, which DFT holds as they are. r²SCAN+rVV10 in our DFT code (PAW, 480 eV, dipole correction) relaxed up to 6 Å on each side of the interface, and the same atoms of each slab alone, for up to three pairs of endings. The values are those of the pair with the highest work of separation less the cost of its two cuts, which is the potential's less what the bare slabs gain in DFT. Band edges are those of the unstrained bulk crystals in HSE06, plus any spin–orbit shift from r²SCAN in VASP, lined up by the atoms' potentials in each slab's middle, and followed to the interface along any field there.", "check_against_measurements": {"summary": "The valence offsets were compared with published measurements on 103 pairs, whatever face was measured, and the conduction offsets on 40, many of them derived from measured gaps. They were 0.91 and 0.93 eV off (root mean square). Half of the valence offsets were within 0.38 eV, but 19 missed by over 1 eV, and the worst by 3.9 eV. Sorted afterwards, those with a face that is said to be made neutral by a partly filled plane, or with a warning of a field, did no better than predicting no change, and those with a gap of over 6 eV were about 1.2 eV off. The work and the dipole are unchecked. About a fifth of the library was added after this comparison: most of its magnets, ordered alloys and semimetals, every crystal of over 24 atoms, and those with Pr, Nd or a noble gas.", "properties": {"valence offset": {"bar": "missed, with a mean error in a change of 0.92 eV, against a bar of 0.35 and 1.76 for predicting no change", "least_change_taken_as_resolved": "0.95 eV"}, "conduction offset": {"bar": "missed, with a mean error in a change of 0.70 eV, against a bar of 0.35 and 1.42 for predicting no change", "least_change_taken_as_resolved": "0.95 eV"}}}, "warnings": ["Under this face, AlInN₂'s ordered cell has planes with unlike shares of In and Al, where a random alloy's are alike. So its bare levels and the values belong to this ordering and ending, and needn't be the alloy's.", "AlInN₂ is a small ordered cell, which stands for a crystal whose mixed atoms are usually disordered. Its gap and band edges may differ from a random one's by a few tenths of an eV.", "Nothing tests how far the two crystals would react in time, or whether this interface could be grown. Other faces, endings or oxygen contents can give very different values."], "caution": "Some of these results are doubtful; see the notes after them.", "substrate": {"formula": "MgGeAs2", "space_group": "I-42d", "lattice_lengths_A": [5.944, 5.944, 11.071], "face": "(100)", "cells_in_the_ending": 1, "outer_planes_before_relaxing": "MgGe, As₄ at 1.5 Å, Mg₂Ge₂ at 3.0 Å (the cut goes through a plane of Mg₂Ge₂, and leaves it partly filled, with MgGe)", "on_the_relaxed_bare_face": "each element's outermost atom lies at a depth of 0.0 Å for Ge, 1.2 Å for Mg and 1.4 Å for As", "hse06_gap_eV": 1.51, "r2scan_rvv10_gap_without_spin_orbit_coupling_eV": 1.25, "spin_orbit_coupling_included": true, "bare_ionisation_energy_eV": 4.68, "bare_electron_affinity_eV": 3.17}, "film": {"formula": "AlInN2", "space_group": "Pmc2_1", "lattice_lengths_A": [3.288, 5.762, 5.368], "face": "(100)", "cells_in_the_ending": 1, "outer_planes_before_relaxing": "In₂N₂, Al₂N₂ at 1.6 Å", "on_the_relaxed_bare_face": "each element's outermost atom lies at a depth of 0.0 Å for N, 0.0 Å for In and 1.5 Å for Al", "note": "The lattice lengths are the unstrained crystal's, and the bare levels the strained film's.", "hse06_gap_eV": 2.51, "r2scan_rvv10_gap_without_spin_orbit_coupling_eV": 1.75, "spin_orbit_coupling_included": true, "bare_ionisation_energy_eV": 5.96, "bare_electron_affinity_eV": 3.44}, "fit": "2 cells of AlInN₂(100) on 1 of MgGeAs₂(100), with [010] along [010], in 65.8 Å² and 160 atoms; the film is strained by +3.2% and +3.1% in the plane and −1.8% along its normal", "values": {"valence_offset_eV": -0.87, "conduction_offset_eV": 0.13, "work_of_separation_J_per_m2": 1.67, "shortest_distance_across_A": 1.86, "interface_dipole_eV": 0.41, "alignment": "between types I and II, as the two conduction edges are nearly level"}, "standard_errors": {"work_of_separation_J_per_m2": 0.08, "valence_offset_eV": 0.27, "conduction_offset_eV": 0.27, "interface_dipole_eV": 0.56, "shortest_distance_across_A": 0.03}, "definitions": {"valence_offset_eV": "The film's valence edge less the substrate's.", "conduction_offset_eV": "The film's conduction edge less the substrate's.", "work_of_separation_J_per_m2": "The energy to part the interface into two relaxed slabs, with the film still strained.", "shortest_distance_across_A": "The shortest distance between an atom of the substrate and one of the film.", "interface_dipole_eV": "How far joining raises the film's levels against the substrate's, from where a common vacuum level puts them.", "standard_errors": "Rough allowances for tied endings, a field in a slab, charge in r²SCAN's bands or a semimetal's gap on the k-mesh. They aren't statistical, and leave out the method's own error."}, "search": ["the learned potential PET-MAD, with D3's dispersion, relaxed 128 placings of 4 pairs of endings, and has a work of separation of 1.65 J/m² for this one", "MgGeAs₂ ends, before relaxing and in one cell of its face, in MgGe, As₄ at 1.5 Å, Mg₂Ge₂ at 3.0 Å (the cut goes through a plane of Mg₂Ge₂, and leaves it partly filled, with MgGe)", "AlInN₂ ends, before relaxing and in one cell of its face, in In₂N₂, Al₂N₂ at 1.6 Å", "AlInN₂'s indices are on its ordered cell's axes, and its (100) is the (11-20) face of its parent wurtzite"], "other_endings": ["in the same DFT with MgGeAs₂ ending in As₂, Mg₂Ge₂ at 1.5 Å, As₄ at 3.0 Å (the cut goes through a plane of As₄, and leaves it partly filled, with As₂), which ranks 0.08 J/m² behind: valence offset −1.40 eV, conduction offset −0.40 eV, dipole −0.70 eV and work of separation 1.51 J/m², with a bare ionisation energy of 5.26 eV for MgGeAs₂ and N–As nearest across (its joined cell's furthest atom, of As, moved 1.01 Å)", "in the same DFT with AlInN₂ ending in Al₂N₂, In₂N₂ at 1.6 Å, which ranks 0.32 J/m² behind: valence offset −1.17 eV, conduction offset −0.17 eV, dipole +0.95 eV and work of separation 1.36 J/m², with a bare ionisation energy of 6.80 eV for AlInN₂ and N–Ge nearest across (its joined cell's furthest atom, of Mg, moved 2.10 Å; less sure, for a rearranged joined cell and a rearranged bare slab)", "another pair of endings ties with the first, in this ranking or in the potential's alone, so its values could have come first"], "bonding": "shortest distance across 1.86 Å (N–Ge, the film's atom first); contacts within 1.17 times their covalent radii and 0.7 Å of both atoms' shortest: N–Ge 1.5 per nm² at 1.86 Å, N–Mg 1.5 per nm² at 2.01 Å, In–As 6.1 per nm² at 2.66–2.91 Å", "structure": {"cell_A": [[5.944, 0.0, 0.0], [0.0, 11.071, 0.0], [0.0, 0.0, 56.0]], "symbols": "Mg Ge As As As As Mg Mg Ge Ge As As As As Mg Mg Ge Ge As As As As Mg Mg Ge Ge As As As As Mg Mg Ge Ge As As As As Mg Mg Ge Ge As As As As Mg Mg Ge Ge As As As As Mg Mg Ge Ge As As As As Mg Ge Al Al N N In In N N Al Al N N In In N N Al Al N N In In N N Al Al N N In In N N Al Al N N In In N N Al Al N N In In N N Al Al N N In In N N Al Al N N In In N N Al Al N N In In N N Al Al N N In In N N Al Al N N In In N N Al Al N N In In N N", "substrate_atoms": 64, "positions_from_the_learned_potential_A": [[0.3, 10.85, 8.43], [5.2, 6.56, 6.64], [5.16, 4.82, 8.24], [2.0, 1.57, 8.17], [0.97, 6.61, 8.41], [4.22, 9.34, 8.42], [3.05, 5.48, 9.74], [0.19, 2.73, 9.71], [2.98, 0.03, 9.75], [5.84, 8.23, 9.93], [1.45, 9.69, 11.13], [4.52, 6.86, 11.4], [4.36, 1.4, 11.26], [1.51, 4.16, 11.44], [5.94, 0.0, 12.8], [2.97, 8.3, 12.8], [5.94, 5.54, 12.8], [2.97, 2.77, 12.8], [4.46, 4.15, 14.14], [1.63, 1.38, 14.28], [1.34, 6.92, 14.28], [4.46, 9.69, 14.43], [2.97, 5.54, 15.77], [5.94, 2.77, 15.77], [2.97, 0.0, 15.77], [5.94, 8.3, 15.77], [1.49, 9.69, 17.11], [4.61, 6.92, 17.26], [4.31, 1.38, 17.26], [1.49, 4.15, 17.4], [5.94, 0.0, 18.74], [2.97, 8.3, 18.74], [5.94, 5.54, 18.74], [2.97, 2.77, 18.74], [4.46, 4.15, 20.08], [1.63, 1.38, 20.23], [1.34, 6.92, 20.23], [4.46, 9.69, 20.38], [2.97, 5.54, 21.71], [5.94, 2.77, 21.71], [2.97, 0.0, 21.71], [5.94, 8.3, 21.71], [1.49, 9.69, 23.05], [4.61, 6.92, 23.2], [4.31, 1.38, 23.2], [1.49, 4.15, 23.35], [5.94, 0.0, 24.69], [2.97, 8.3, 24.69], [5.94, 5.54, 24.69], [2.97, 2.77, 24.69], [4.51, 4.09, 26.05], [1.64, 1.39, 26.17], [1.29, 6.97, 26.13], [4.46, 9.67, 26.34], [2.91, 5.55, 27.49], [0.25, 2.88, 27.74], [2.97, 0.01, 27.66], [0.01, 8.3, 27.73], [1.21, 9.98, 29.08], [4.47, 6.85, 28.98], [4.49, 1.34, 29.13], [1.53, 4.48, 29.45], [3.45, 8.89, 30.09], [3.48, 3.3, 30.08], [3.42, 8.74, 49.07], [1.99, 0.44, 49.07], [3.45, 6.97, 49.36], [1.95, 9.74, 49.36], [4.68, 0.53, 47.87], [0.73, 8.84, 47.87], [4.58, 9.38, 47.75], [0.83, 6.61, 47.74], [3.64, 8.8, 46.13], [1.77, 0.49, 46.13], [3.5, 6.87, 46.18], [1.9, 9.63, 46.17], [4.65, 0.52, 44.55], [0.75, 8.79, 44.55], [4.56, 9.36, 44.55], [0.84, 6.56, 44.55], [3.64, 8.81, 42.94], [1.76, 0.48, 42.94], [3.48, 6.88, 42.93], [1.9, 9.63, 42.94], [4.65, 0.52, 41.32], [0.75, 8.79, 41.32], [4.56, 9.36, 41.32], [0.84, 6.56, 41.32], [3.64, 8.81, 39.7], [1.76, 0.48, 39.7], [3.48, 6.88, 39.7], [1.9, 9.63, 39.71], [4.65, 0.52, 38.09], [0.75, 8.79, 38.09], [4.56, 9.36, 38.09], [0.84, 6.56, 38.09], [3.64, 8.81, 36.47], [1.76, 0.48, 36.47], [3.48, 6.88, 36.47], [1.9, 9.63, 36.48], [4.64, 0.53, 34.85], [0.74, 8.8, 34.86], [4.54, 9.37, 34.87], [0.83, 6.59, 34.93], [3.6, 8.83, 33.27], [1.71, 0.55, 33.28], [3.45, 6.9, 33.18], [1.88, 9.69, 33.21], [4.69, 0.49, 31.68], [0.62, 8.8, 31.69], [4.51, 9.44, 31.72], [0.68, 6.74, 31.92], [3.42, 3.2, 49.07], [1.99, 5.97, 49.07], [3.45, 1.44, 49.36], [1.95, 4.2, 49.36], [4.68, 6.07, 47.87], [0.73, 3.3, 47.87], [4.58, 3.85, 47.75], [0.83, 1.08, 47.74], [3.64, 3.27, 46.13], [1.77, 6.02, 46.13], [3.5, 1.33, 46.18], [1.9, 4.09, 46.17], [4.65, 6.05, 44.55], [0.75, 3.25, 44.55], [4.56, 3.83, 44.55], [0.84, 1.03, 44.55], [3.64, 3.27, 42.94], [1.76, 6.02, 42.94], [3.48, 1.35, 42.93], [1.9, 4.09, 42.94], [4.65, 6.05, 41.32], [0.75, 3.25, 41.32], [4.56, 3.83, 41.32], [0.84, 1.03, 41.32], [3.64, 3.27, 39.7], [1.76, 6.02, 39.7], [3.48, 1.35, 39.7], [1.9, 4.09, 39.71], [4.65, 6.05, 38.09], [0.75, 3.25, 38.09], [4.56, 3.83, 38.09], [0.84, 1.03, 38.09], [3.64, 3.27, 36.47], [1.76, 6.02, 36.47], [3.48, 1.35, 36.47], [1.9, 4.09, 36.48], [4.64, 6.08, 34.82], [0.72, 3.27, 34.86], [4.53, 3.84, 34.83], [0.82, 1.05, 34.93], [3.54, 3.28, 33.28], [1.71, 6.08, 33.28], [3.44, 1.38, 33.21], [1.84, 4.15, 33.22], [4.67, 6.14, 31.54], [0.65, 3.25, 31.65], [4.4, 3.87, 31.58], [0.69, 1.2, 31.9]], "relaxed_positions_A": [[0.3, 10.85, 8.43], [5.2, 6.56, 6.64], [5.16, 4.82, 8.24], [2.0, 1.57, 8.17], [0.97, 6.61, 8.41], [4.22, 9.34, 8.42], [3.05, 5.48, 9.74], [0.19, 2.73, 9.71], [2.98, 0.03, 9.75], [5.84, 8.23, 9.93], [1.45, 9.69, 11.13], [4.52, 6.86, 11.4], [4.36, 1.4, 11.26], [1.51, 4.16, 11.44], [5.94, 0.0, 12.8], [2.97, 8.3, 12.8], [5.94, 5.54, 12.8], [2.97, 2.77, 12.8], [4.46, 4.15, 14.14], [1.63, 1.38, 14.28], [1.34, 6.92, 14.28], [4.46, 9.69, 14.43], [2.97, 5.54, 15.77], [5.94, 2.77, 15.77], [2.97, 0.0, 15.77], [5.94, 8.3, 15.77], [1.49, 9.69, 17.11], [4.61, 6.92, 17.26], [4.31, 1.38, 17.26], [1.49, 4.15, 17.4], [5.94, 0.0, 18.74], [2.97, 8.3, 18.74], [5.94, 5.54, 18.74], [2.97, 2.77, 18.74], [4.46, 4.15, 20.08], [1.63, 1.38, 20.23], [1.34, 6.92, 20.23], [4.46, 9.69, 20.38], [2.97, 5.54, 21.71], [5.94, 2.77, 21.71], [2.97, 0.0, 21.71], [5.94, 8.3, 21.71], [1.49, 9.69, 23.05], [4.61, 6.92, 23.2], [4.31, 1.38, 23.2], [1.49, 4.15, 23.35], [5.94, 0.0, 24.69], [2.97, 8.3, 24.69], [5.94, 5.54, 24.69], [2.97, 2.77, 24.69], [4.51, 4.08, 26.05], [1.64, 1.39, 26.16], [1.29, 6.97, 26.13], [4.46, 9.67, 26.35], [2.91, 5.54, 27.47], [0.28, 2.89, 27.75], [2.97, 0.02, 27.66], [0.01, 8.3, 27.74], [1.21, 9.99, 29.09], [4.46, 6.84, 28.98], [4.47, 1.36, 29.12], [1.53, 4.5, 29.46], [3.43, 8.89, 30.1], [3.47, 3.32, 30.1], [3.42, 8.74, 49.08], [1.99, 0.44, 49.08], [3.46, 6.98, 49.36], [1.96, 9.74, 49.36], [4.69, 0.54, 47.87], [0.73, 8.84, 47.87], [4.58, 9.39, 47.75], [0.83, 6.62, 47.75], [3.64, 8.81, 46.13], [1.78, 0.49, 46.13], [3.51, 6.87, 46.18], [1.91, 9.63, 46.18], [4.65, 0.52, 44.55], [0.76, 8.79, 44.55], [4.57, 9.37, 44.55], [0.85, 6.57, 44.55], [3.65, 8.82, 42.94], [1.76, 0.49, 42.94], [3.48, 6.89, 42.94], [1.91, 9.63, 42.94], [4.65, 0.52, 41.32], [0.76, 8.79, 41.32], [4.57, 9.37, 41.32], [0.85, 6.57, 41.32], [3.65, 8.82, 39.71], [1.76, 0.49, 39.71], [3.48, 6.89, 39.71], [1.91, 9.63, 39.71], [4.65, 0.52, 38.09], [0.76, 8.79, 38.09], [4.57, 9.37, 38.09], [0.85, 6.57, 38.09], [3.65, 8.82, 36.48], [1.76, 0.49, 36.48], [3.48, 6.89, 36.48], [1.91, 9.63, 36.48], [4.64, 0.53, 34.84], [0.74, 8.8, 34.86], [4.55, 9.37, 34.87], [0.83, 6.59, 34.93], [3.6, 8.83, 33.27], [1.71, 0.55, 33.28], [3.45, 6.9, 33.17], [1.89, 9.69, 33.21], [4.68, 0.5, 31.67], [0.62, 8.81, 31.68], [4.5, 9.45, 31.71], [0.68, 6.75, 31.92], [3.42, 3.21, 49.08], [1.99, 5.98, 49.08], [3.46, 1.44, 49.36], [1.96, 4.21, 49.36], [4.69, 6.07, 47.87], [0.73, 3.31, 47.87], [4.58, 3.85, 47.75], [0.83, 1.08, 47.75], [3.64, 3.27, 46.13], [1.78, 6.03, 46.13], [3.51, 1.34, 46.18], [1.91, 4.1, 46.18], [4.65, 6.06, 44.55], [0.76, 3.26, 44.55], [4.57, 3.83, 44.55], [0.85, 1.03, 44.55], [3.65, 3.28, 42.94], [1.76, 6.02, 42.94], [3.48, 1.35, 42.94], [1.91, 4.1, 42.94], [4.65, 6.06, 41.32], [0.76, 3.26, 41.32], [4.57, 3.83, 41.32], [0.85, 1.03, 41.32], [3.65, 3.28, 39.71], [1.76, 6.02, 39.71], [3.48, 1.35, 39.71], [1.91, 4.1, 39.71], [4.65, 6.06, 38.09], [0.76, 3.26, 38.09], [4.57, 3.83, 38.09], [0.85, 1.03, 38.09], [3.65, 3.28, 36.48], [1.76, 6.02, 36.48], [3.48, 1.35, 36.48], [1.91, 4.1, 36.48], [4.64, 6.09, 34.82], [0.73, 3.27, 34.87], [4.53, 3.84, 34.83], [0.82, 1.06, 34.93], [3.54, 3.29, 33.28], [1.72, 6.09, 33.28], [3.44, 1.38, 33.21], [1.85, 4.15, 33.22], [4.68, 6.13, 31.53], [0.64, 3.25, 31.66], [4.41, 3.88, 31.6], [0.7, 1.19, 31.89]], "largest_force_eV_per_A": 0.018}, "notes_on_the_results": {"known_limit": "Our DFT code often warns that a k-mesh, which is shifted off Γ, lacks the crystal's symmetry. For 107 bulk crystals with that warning, the HSE06 gaps were within 0.1 eV of VASP's. Its effect on the slabs is untested. ", "warnings": ["MgGeAs₂'s bare levels, and so the dipole, are those of its partly filled plane, and may be far from a real surface's. So may the line-up, where the crystals hardly bond.", "Alone, the slab of MgGeAs₂ has rearranged, moving an atom of Ge by 1.5 Å. Its bare levels are that slab's, and the work is measured against it."]}, "run_times": ["structure search with the learned potential PET-MAD and D3 (160 atoms): 669 s on 16 vCPUs (AMD EPYC).", "r²SCAN+rVV10 potentials and edges of a bulk crystal in our DFT code, 2 runs (8 atoms): 5 to 6 s each on 16 vCPUs (AMD EPYC).", "HSE06 band edges of a bulk crystal in our DFT code, 2 runs (8 atoms): 9 to 21 s each on 16 vCPUs (AMD EPYC).", "r²SCAN+rVV10 relaxation of a slab in our DFT code, 7 runs (64 to 160 atoms): 60 to 865 s each on 16 vCPUs (AMD EPYC, Intel Xeon).", "r²SCAN+rVV10 single point of a slab in our DFT code, 7 runs (64 to 160 atoms): 29 to 567 s each on 16 vCPUs (AMD EPYC, Intel Xeon)."]}